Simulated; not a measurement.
{"film": "amorphous In–Ga oxide (In:Ga = 1:2)", "defect": "one added F", "method": "Plane-wave PAW DFT in our DFT code, at the one k-point (¼, ¼, ¼) and at the film's own fixed lattice. r²SCAN found the structures, with the middle of a smooth cutoff at 330 eV in the searches and then at 540 eV. HSE06, DD-PBE0 and HISS are single points at those structures, at 510 eV. DD-PBE0 has 1/ε∞ = 0.284 of exact exchange, by the film's calculated ε∞, and HISS is a double range-separated hybrid. An even number of electrons was relaxed without spin, and then tested for a lower magnetic state in r²SCAN, but not in the hybrids. \"HSE06, relaxed\" is no single point, but has each structure converged again in HSE06. At each charge DFT relaxed starting structures about the site. Where a first round of those gave a form of the wanted sort, with an even number of electrons, a learned potential proposed more. The lowest form of that sort was taken, which needn't be the lowest in the cell. Where hops were searched, it then settled, step by step, into any lower minimum that it reaches with its charge kept, either over less than 0.2 eV or, if that minimum is no hop away, by a way no higher than its lowest hop. The film wasn't annealed about it. Only the ion F⁻ was searched, between the film's atoms or in the place of an O that it pushes out. The first starts lay within about 3.5 Å of the chosen O, and were followed wherever they relaxed to. A hop moves the defect by over 1.5 Å, or changes which anions are bonded to each other. It keeps its charge all the way, and in r²SCAN has a barrier back of at least 0.15 eV. Ways on which the charge leaves for a band weren't aimed at, and don't count. A move of under 2.5 Å counts only if the ion both loses a metal and gains one. Changing places with an O was hardly searched. A hop may only cross the void that it's in, and leaving that can take several times as much, so the lowest doesn't show how mobile it is. A hop's barrier is r²SCAN's highest saddle over the start, with no zero-point energy or correction for images. Where it has several, those within 0.1 eV of that one were tested too, and some lower ones, as where its prefactor is large. Its rate adds the waiting time over any of them that lengthens the wait by a quarter or more in some method. An untested one may still be the slowest. A rate is along that one way, and counts no time in any minimum but the start. A hop's end may fall further. A single hop may be undone, so these aren't the activation energies of diffusion. Rates are from harmonic transition-state theory with quantum modes and no thermal expansion, times Skodje and Truhlar's tunnelling factor for a parabolic barrier. A prefactor is one saddle's rate divided by exp(−barrier/kT), so it includes the zero-point energy, which the barrier leaves out. Every method's rate has r²SCAN's prefactor, in which any other mode within 15 cm⁻¹ of zero counts as 15. A hop is a site's lowest of its sort in r²SCAN, even where the defect would sooner ionise. A site has no value where none of that sort was converged, and may have none where its search suggests a lower one, so those that have one needn't be typical. Nor has it one in a method in which the hop is shallow, with a filled level at its start or a counted saddle over the conduction edge or within 0.3 eV of it. Of a site's hops that end with the same sort of bonds among anions, only the lowest counts, and none does where a lower way was left unjoined. Two sites that lead to one form and hop count once. Each quantity is over the sites that have it in all the methods shown, if there are at least four, and a method that lacks over a fifth of its sites isn't shown. Any groups are by the metals about the defect's anion at the start.", "film's_making": "The film is modelled by 8 cubic, periodic and stoichiometric cells of 180 atoms, with no surface and no hydrogen of their own. A learned potential cooled each from a melt, at 10 K/ps from 1,900 to 700 K, at no pressure. r²SCAN relaxed the cells to zero pressure, though a cube keeps a shear stress of about 1 GPa, and aged them: it put a vacancy (neutral, and +2) or a proton at each O, or a hydride beside each metal atom, relaxed, undid that and relaxed again, and kept any form that was over 0.04 eV lower with no O–O or metal–metal bond. A wider search can still find lower ones. A sputtered or ALD film isn't made so, and its structure may differ.", "known_errors": {"hops": "At 14 sites of seven such defects in two compositions, r²SCAN's search was repeated with about twice the starts and paths. Two, of F and Cl in an O's place, found lower starts and hadn't ended. Of the others' 14 lowest barriers, eight stayed within 0.05 eV, and six fell, by 3 to 23%, so a lower hop is often missed. Converged again in cells four times as large, in r²SCAN at the lower cutoff, 13 barriers moved by 0.06 eV (root mean square; 4% of their mean), and one of them by about 20%. Another, which moves 26 atoms, didn't converge there. At the same structures, 94 r²SCAN barriers, none of them O₂'s, differed in VASP by 0.05 eV (root mean square; 4% of their mean), and the oxide ion's by 9%. Against the RPA at the same structures, 131 barriers of F, Cl, N₂ and the oxide ion differed by 8% in r²SCAN, 4% in HSE06, 5% in DD-PBE0 and 14% in HISS (root mean squares, over their mean of 1.3 eV). These defects' prefactors weren't tested, and nor was the harmonic approximation."}, "lab_check": {"hops": "We know of no measured barrier or rate that is surely this defect's, so these values are unchecked."}, "density_g/cm³": 5.82, "sites": "16 in 8 cells, each an O that was chosen at random, apart from its cell's others", "of_which_are_in_a_lower_form_of_their_cell,_to_which_the_defect_led,_and_needn't_be_typical": 1, "sites_at_which_a_hop_was_found,_by_charge": {"−1": 16}, "the barrier of the lowest hop found at charge −1 (F moves to another place), in eV": {"sites": 14, "mean": {"r²SCAN": 1.08, "HSE06": 1.11, "DD-PBE0": 1.13, "HISS": 1.21, "HSE06, relaxed": 1.11}, "standard_deviation": {"r²SCAN": 0.36, "HSE06": 0.35, "DD-PBE0": 0.34, "HISS": 0.34, "HSE06, relaxed": 0.35}, "least": {"r²SCAN": 0.43, "HSE06": 0.46, "DD-PBE0": 0.46, "HISS": 0.47, "HSE06, relaxed": 0.46}, "most": {"r²SCAN": 1.81, "HSE06": 1.77, "DD-PBE0": 1.76, "HISS": 1.71, "HSE06, relaxed": 1.77}}, "log10 of the rate per second of the lowest hop found at charge −1 (F moves to another place), at 100 °C": {"sites": 14, "mean": {"r²SCAN": -1.5, "HSE06": -1.9, "DD-PBE0": -2.2, "HISS": -3.2, "HSE06, relaxed": -1.9}, "standard_deviation": {"r²SCAN": 5.0, "HSE06": 4.8, "DD-PBE0": 4.6, "HISS": 4.5, "HSE06, relaxed": 4.8}}, "log10 of the rate per second of the lowest hop found at charge −1 (F moves to another place), at 250 °C": {"sites": 14, "mean": {"r²SCAN": 2.7, "HSE06": 2.4, "DD-PBE0": 2.2, "HISS": 1.5, "HSE06, relaxed": 2.4}, "standard_deviation": {"r²SCAN": 3.6, "HSE06": 3.4, "DD-PBE0": 3.3, "HISS": 3.2, "HSE06, relaxed": 3.5}}, "log10 of the rate per second of the lowest hop found at charge −1 (F moves to another place), at 400 °C": {"sites": 14, "mean": {"r²SCAN": 5.0, "HSE06": 4.8, "DD-PBE0": 4.6, "HISS": 4.1, "HSE06, relaxed": 4.8}, "standard_deviation": {"r²SCAN": 2.8, "HSE06": 2.7, "DD-PBE0": 2.6, "HISS": 2.5, "HSE06, relaxed": 2.7}}}